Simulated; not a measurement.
{"material": "Pnma NiSi(001) on P4/mbm RbAlF₄(001)", "family": "metals on semiconductors and insulators", "design": {"substrate": "RbAlF4", "film": "NiSi", "fit": 1}, "method": "One abrupt interface between two stoichiometric slabs in vacuum, at 0 K, with the film strained to the substrate. Indices are on the axes of each space group's standard setting. Each crystal was relaxed beforehand in r²SCAN+rVV10 in VASP. The learned potential PET-MAD ranked its faces and endings, and with D3 chose the arrangement, and but for magnetic metals and some other magnets set the film's thinning and inner displacements and each slab's far face, which DFT holds as they are. r²SCAN+rVV10 in our DFT code (PAW, 480 eV, dipole correction) relaxed up to 6 Å on each side of the interface, and the same atoms of each slab alone, for up to three pairs of endings. The values are those of the pair with the highest work of separation less the cost of its two cuts, which is the potential's less what the bare slabs gain in DFT. Band edges are those of the unstrained bulk crystals in HSE06, plus any spin–orbit shift from r²SCAN in VASP, lined up by the atoms' potentials in each slab's middle, and followed to the interface along any field there.", "check_against_measurements": {"summary": "The barriers were compared with published measurements on 249 pairs, whatever face was measured and with a pair's two barriers related by its measured gap, and were 0.45 eV off for electrons and 0.53 for holes (root mean square), with the largest misses on wide gaps. Their differences between two substrates under one metal beat predicting none, though for electrons only narrowly without the gaps of over 5 eV, but those between two metals on one substrate didn't: they were 0.44 eV off against 0.38, though 70% of those measured at 0.2 eV or more had the right sign. The works were compared with those of 62 pairs, mostly from liquid drops on ceramics or glass and then raised by 28% (the median by which the solid metals' calculated surface energies exceed their liquids' measured surface tensions), and were 0.76 J/m² too high on average, most of all on nitrides, SiC and diamond, and their differences were worse than predicting none (1.04 against 0.54 J/m²). The dipole is unchecked. Where two metals' barriers were calculated to differ by 0.65 eV or more, the measured difference was typically a third of that, so a ranking of metals is the calculation's, and may not hold in real contacts. The 25 electron barriers that were calculated at 0.6 eV or less, with 1.5 eV or more for holes, were 0.5 eV too low on average. About a fifth of the library was added after this comparison: most of its magnets, ordered alloys and semimetals, every crystal of over 24 atoms, and those with Pr, Nd or a noble gas. Eleven electron barriers with those metals, seven of them Cr's, were then 0.77 eV off, or 0.43 without Cr on BN, which was 2.2 eV too low. Three more were stopped unfinished.", "properties": {"electron barrier": {"bar": "missed, with an error in a change of substrate of 0.63 eV, against a bar of 0.40 and 1.31 for predicting no change", "least_change_taken_as_resolved": "0.65 eV"}, "hole barrier": {"bar": "missed, with an error in a change of substrate of 0.80 eV, against a bar of 0.40 and 1.71 for predicting no change", "least_change_taken_as_resolved": "0.8 eV"}}, "failed": {"a barrier's change between two metals on one substrate": "an error of 0.44 eV, against a bar of 0.40 and 0.38 for predicting no change", "work of separation": "an error in a change of 1.04 J/m², against a bar of 0.45 and 0.54 for predicting no change"}}, "known_limit": "Against measurements of liquid metals on crystals with a gap, this method's works of separation did worse than predicting no change. They are those of ideal, clean faces, and can be many times the measured ones, above all on diamond, SiC and nitrides.", "warnings": ["Nothing tests how far the two crystals would react in time, or whether this interface could be grown. Other faces, endings or oxygen contents can give very different values."], "caution": "Some of these results are doubtful; see the notes after them.", "substrate": {"formula": "RbAlF4", "space_group": "P4/mbm", "lattice_lengths_A": [5.074, 5.074, 6.233], "face": "(001)", "cells_in_the_ending": 1, "outer_planes_before_relaxing": "Rb, F₂ at 1.4 Å (the cut goes through a plane of Rb₂, and leaves it partly filled, with Rb)", "on_the_relaxed_bare_face": "each element's outermost atom lies at a depth of 0.0 Å for Rb, 0.8 Å for F and 2.6 Å for Al", "hse06_gap_eV": 9.66, "r2scan_rvv10_gap_without_spin_orbit_coupling_eV": 8.23, "spin_orbit_coupling_included": true, "bare_ionisation_energy_eV": 7.4, "bare_electron_affinity_eV": -2.26}, "film": {"formula": "NiSi", "space_group": "Pnma", "lattice_lengths_A": [5.109, 3.329, 5.567], "face": "(001)", "cells_in_the_ending": 1, "outer_planes_before_relaxing": "Si, Ni at 0.6 Å, Ni at 1.3 Å, Si at 1.9 Å", "on_the_relaxed_bare_face": "each element's outermost atom lies at a depth of 0.0 Å for Si and 0.6 Å for Ni", "note": "The lattice lengths are the unstrained crystal's, and the bare levels the strained film's.", "bare_work_function_eV": 4.5}, "fit": "3 cells of NiSi(001) on 2 of RbAlF₄(001), with [100] along [100], in 51.5 Å² and 132 atoms; the film is strained by +1.6% and −0.7% in the plane and −0.8% along its normal", "values": {"electron_barrier_eV": 5.99, "hole_barrier_eV": 3.67, "work_of_separation_J_per_m2": 0.22, "shortest_distance_across_A": 3.34, "interface_dipole_eV": 0.77}, "standard_errors": {}, "definitions": {"electron_barrier_eV": "The substrate's conduction edge less the Fermi level.", "hole_barrier_eV": "The Fermi level less the substrate's valence edge.", "work_of_separation_J_per_m2": "The energy to part the interface into two relaxed slabs, with the film still strained.", "shortest_distance_across_A": "The shortest distance between an atom of the substrate and one of the film.", "interface_dipole_eV": "How far joining raises the film's levels against the substrate's, from where a common vacuum level puts them."}, "search": ["the learned potential PET-MAD, with D3's dispersion, relaxed 32 placings, and has a work of separation of 0.31 J/m² for this one", "RbAlF₄ ends, before relaxing and in one cell of its face, in Rb, F₂ at 1.4 Å (the cut goes through a plane of Rb₂, and leaves it partly filled, with Rb)", "NiSi ends, before relaxing and in one cell of its face, in Si, Ni at 0.6 Å, Ni at 1.3 Å, Si at 1.9 Å"], "other_endings": [], "bonding": "shortest distance across 3.34 Å (Si–F, the film's atom first); contacts within 1.17 times their covalent radii and 0.7 Å of both atoms' shortest: Ni–Rb 7.8 per nm² at 3.53–3.99 Å, Si–Rb 5.8 per nm² at 3.58–3.71 Å", "structure": {"cell_A": [[5.074, 0.0, 0.0], [0.0, 10.149, 0.0], [0.0, 0.0, 46.08]], "symbols": "Rb F F Al Al F F F F F F Rb Rb F F Al Al F F F F F F Rb Rb F F Al Al F F F F F F Rb Rb F F Al Al F F F F F F Rb Rb F F Al Al F F F F F F Rb Rb F F Al Al F F F F F F Rb Si Ni Ni Si Si Ni Ni Si Si Ni Ni Si Si Ni Ni Si Si Ni Ni Si Si Ni Ni Si Si Ni Ni Si Si Ni Ni Si Si Ni Ni Si Si Ni Ni Si Si Ni Ni Si Si Ni Ni Si Si Ni Ni Si Si Ni Ni Si Si Ni Ni Si", "substrate_atoms": 72, "positions_from_the_learned_potential_A": [[5.07, 2.53, 6.8], [5.06, 10.14, 7.6], [2.53, 2.54, 7.6], [5.07, 10.15, 9.37], [2.53, 2.54, 9.37], [4.05, 1.52, 9.36], [1.01, 3.55, 9.37], [3.56, 4.04, 9.38], [1.5, 1.03, 9.37], [5.07, 0.0, 11.13], [2.53, 2.53, 11.13], [0.0, 2.54, 12.52], [2.54, 0.0, 12.52], [0.0, 0.0, 13.87], [2.54, 2.54, 13.87], [0.0, 0.0, 15.63], [2.54, 2.54, 15.63], [4.05, 1.52, 15.63], [1.02, 3.56, 15.63], [3.56, 4.05, 15.63], [1.52, 1.02, 15.63], [0.0, 0.0, 17.39], [2.54, 2.54, 17.39], [0.0, 2.54, 18.75], [2.54, 0.0, 18.75], [0.03, 10.11, 20.1], [2.5, 2.55, 20.08], [0.01, 0.01, 21.88], [2.55, 2.54, 21.85], [4.06, 1.51, 21.77], [1.05, 3.59, 21.88], [3.56, 4.06, 21.81], [1.53, 1.02, 21.84], [5.05, 0.07, 23.64], [2.59, 2.52, 23.6], [2.52, 0.01, 24.51], [5.07, 7.61, 6.8], [5.06, 5.07, 7.6], [2.53, 7.61, 7.6], [5.07, 5.07, 9.37], [2.53, 7.61, 9.37], [4.05, 6.59, 9.36], [1.01, 8.63, 9.37], [3.56, 9.12, 9.38], [1.5, 6.1, 9.37], [5.07, 5.08, 11.13], [2.53, 7.61, 11.13], [0.0, 7.61, 12.52], [2.54, 5.07, 12.52], [0.0, 5.07, 13.87], [2.54, 7.61, 13.87], [0.0, 5.07, 15.63], [2.54, 7.61, 15.63], [4.05, 6.59, 15.63], [1.02, 8.63, 15.63], [3.56, 9.13, 15.63], [1.52, 6.1, 15.63], [0.0, 5.07, 17.39], [2.54, 7.61, 17.39], [0.0, 7.61, 18.75], [2.54, 5.07, 18.75], [0.04, 5.07, 20.09], [2.5, 7.64, 20.11], [0.0, 5.08, 21.86], [2.54, 7.63, 21.89], [4.04, 6.58, 21.81], [1.04, 8.66, 21.92], [3.56, 9.14, 21.86], [1.52, 6.11, 21.88], [5.03, 5.09, 23.62], [2.6, 7.61, 23.65], [2.49, 5.06, 24.42], [2.04, 0.74, 39.28], [3.5, 9.2, 38.94], [1.01, 9.2, 38.28], [4.55, 0.74, 37.85], [2.71, 9.2, 36.77], [1.15, 0.74, 36.27], [3.71, 0.74, 35.6], [0.21, 9.2, 35.04], [2.02, 0.74, 34.09], [3.61, 9.19, 33.53], [1.07, 9.19, 32.85], [4.56, 0.74, 32.29], [2.75, 9.21, 31.32], [1.17, 0.77, 30.77], [3.7, 0.78, 30.06], [0.18, 9.18, 29.67], [2.04, 0.75, 28.5], [3.51, 9.16, 28.19], [0.91, 9.09, 27.53], [4.53, 0.78, 27.5], [2.04, 4.12, 39.28], [3.5, 2.43, 38.94], [1.01, 2.43, 38.28], [4.55, 4.12, 37.85], [2.71, 2.43, 36.77], [1.15, 4.12, 36.27], [3.71, 4.12, 35.6], [0.21, 2.43, 35.04], [2.02, 4.12, 34.09], [3.61, 2.43, 33.53], [1.07, 2.43, 32.85], [4.56, 4.12, 32.29], [2.75, 2.44, 31.35], [1.15, 4.12, 30.76], [3.65, 4.12, 30.13], [0.16, 2.47, 29.55], [1.89, 4.16, 28.51], [3.56, 2.72, 27.97], [0.99, 2.37, 27.41], [4.9, 4.15, 26.85], [2.04, 7.5, 39.28], [3.5, 5.81, 38.94], [1.01, 5.81, 38.28], [4.55, 7.51, 37.85], [2.71, 5.81, 36.77], [1.15, 7.5, 36.27], [3.71, 7.5, 35.6], [0.21, 5.81, 35.04], [2.02, 7.5, 34.09], [3.61, 5.81, 33.53], [1.07, 5.81, 32.85], [4.56, 7.5, 32.29], [2.75, 5.8, 31.36], [1.18, 7.47, 30.79], [3.7, 7.47, 30.13], [0.15, 5.8, 29.57], [2.07, 7.45, 28.58], [3.57, 5.59, 28.0], [0.93, 5.99, 27.42], [4.35, 7.47, 27.12]], "relaxed_positions_A": [[5.07, 2.53, 6.8], [5.06, 10.14, 7.6], [2.53, 2.54, 7.6], [5.07, 10.15, 9.37], [2.53, 2.54, 9.37], [4.05, 1.52, 9.36], [1.01, 3.55, 9.37], [3.56, 4.04, 9.38], [1.5, 1.03, 9.37], [5.07, 0.0, 11.13], [2.53, 2.53, 11.13], [0.0, 2.54, 12.52], [2.54, 0.0, 12.52], [0.0, 0.0, 13.87], [2.54, 2.54, 13.87], [0.0, 0.0, 15.63], [2.54, 2.54, 15.63], [4.05, 1.52, 15.63], [1.02, 3.56, 15.63], [3.56, 4.05, 15.63], [1.52, 1.02, 15.63], [0.0, 0.0, 17.39], [2.54, 2.54, 17.39], [0.0, 2.54, 18.75], [2.54, 0.0, 18.75], [0.03, 10.12, 20.12], [2.5, 2.56, 20.1], [-0.01, 0.01, 21.88], [2.54, 2.54, 21.86], [4.05, 1.52, 21.79], [1.04, 3.59, 21.9], [3.55, 4.07, 21.83], [1.52, 1.03, 21.88], [5.03, 0.06, 23.64], [2.59, 2.53, 23.62], [2.48, 0.0, 24.44], [5.07, 7.61, 6.8], [5.06, 5.07, 7.6], [2.53, 7.61, 7.6], [5.07, 5.07, 9.37], [2.53, 7.61, 9.37], [4.05, 6.59, 9.36], [1.01, 8.63, 9.37], [3.56, 9.12, 9.38], [1.5, 6.1, 9.37], [5.07, 5.08, 11.13], [2.53, 7.61, 11.13], [0.0, 7.61, 12.52], [2.54, 5.07, 12.52], [0.0, 5.07, 13.87], [2.54, 7.61, 13.87], [0.0, 5.07, 15.63], [2.54, 7.61, 15.63], [4.05, 6.59, 15.63], [1.02, 8.63, 15.63], [3.56, 9.13, 15.63], [1.52, 6.1, 15.63], [0.0, 5.07, 17.39], [2.54, 7.61, 17.39], [0.0, 7.61, 18.75], [2.54, 5.07, 18.75], [0.03, 5.07, 20.11], [2.5, 7.64, 20.12], [-0.01, 5.09, 21.87], [2.54, 7.63, 21.89], [4.04, 6.59, 21.81], [1.03, 8.66, 21.94], [3.55, 9.15, 21.87], [1.51, 6.11, 21.89], [5.03, 5.11, 23.63], [2.6, 7.61, 23.65], [2.49, 5.06, 24.37], [2.04, 0.74, 39.31], [3.5, 9.2, 38.96], [1.01, 9.2, 38.31], [4.55, 0.74, 37.87], [2.72, 9.2, 36.8], [1.15, 0.74, 36.3], [3.71, 0.74, 35.63], [0.21, 9.2, 35.07], [2.03, 0.74, 34.12], [3.61, 9.19, 33.56], [1.08, 9.19, 32.88], [4.56, 0.74, 32.31], [2.75, 9.21, 31.34], [1.16, 0.76, 30.77], [3.7, 0.78, 30.08], [0.19, 9.18, 29.65], [2.07, 0.71, 28.47], [3.55, 9.16, 28.15], [0.94, 9.05, 27.52], [4.55, 0.78, 27.42], [2.04, 4.12, 39.31], [3.5, 2.43, 38.96], [1.01, 2.43, 38.31], [4.55, 4.12, 37.87], [2.72, 2.43, 36.8], [1.15, 4.12, 36.3], [3.71, 4.12, 35.63], [0.21, 2.43, 35.07], [2.03, 4.12, 34.12], [3.61, 2.43, 33.56], [1.08, 2.43, 32.88], [4.56, 4.12, 32.31], [2.75, 2.43, 31.36], [1.15, 4.13, 30.8], [3.66, 4.12, 30.14], [0.16, 2.47, 29.56], [1.89, 4.16, 28.55], [3.58, 2.72, 27.96], [1.02, 2.37, 27.44], [4.93, 4.14, 26.82], [2.04, 7.5, 39.31], [3.5, 5.81, 38.96], [1.01, 5.81, 38.31], [4.55, 7.51, 37.87], [2.72, 5.81, 36.8], [1.15, 7.5, 36.3], [3.71, 7.5, 35.63], [0.21, 5.81, 35.07], [2.03, 7.5, 34.12], [3.61, 5.81, 33.56], [1.08, 5.81, 32.88], [4.56, 7.5, 32.31], [2.75, 5.8, 31.37], [1.17, 7.48, 30.81], [3.71, 7.47, 30.13], [0.16, 5.79, 29.57], [2.12, 7.44, 28.56], [3.59, 5.56, 27.98], [0.96, 5.98, 27.42], [4.37, 7.44, 27.08]], "largest_force_eV_per_A": 0.044}, "notes_on_the_results": {"warnings": ["RbAlF₄'s bare levels, and so the dipole, are those of its partly filled plane, and may be far from a real surface's. So may the line-up, where the crystals hardly bond."]}, "run_times": ["structure search with the learned potential PET-MAD and D3 (132 atoms): 293 s on 16 vCPUs (AMD EPYC).", "r²SCAN+rVV10 potentials and edges of a bulk crystal in our DFT code (12 atoms): 7 s on 16 vCPUs (AMD EPYC).", "HSE06 band edges of a bulk crystal in our DFT code (12 atoms): 9 s on 16 vCPUs (AMD EPYC).", "r²SCAN+rVV10 relaxation of a slab in our DFT code, 3 runs (60 to 132 atoms): 64 to 267 s each on 16 vCPUs (Intel Xeon).", "r²SCAN+rVV10 single point of a slab in our DFT code, 3 runs (60 to 132 atoms): 89 to 251 s each on 16 vCPUs (Intel Xeon)."]}